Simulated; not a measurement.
{"material": "C2/c CaAl₄O₇(100) on R-3c LaAlO₃(10-11)", "family": "junctions of semiconductors and insulators", "design": {"substrate": "LaAlO3", "film": "CaAl4O7", "fit": 1}, "method": "One abrupt interface between two stoichiometric slabs in vacuum, at 0 K, with the film strained to the substrate. Indices are on the axes of each space group's standard setting. Each crystal was relaxed beforehand in r²SCAN+rVV10 in VASP. The learned potential PET-MAD ranked its faces and endings, and with D3 chose the arrangement, and but for magnetic metals and some other magnets set the film's thinning and inner displacements and each slab's far face, which DFT holds as they are. r²SCAN+rVV10 in our DFT code (PAW, 480 eV, dipole correction) relaxed up to 6 Å on each side of the interface, and the same atoms of each slab alone, for up to three pairs of endings. The values are those of the pair with the highest work of separation less the cost of its two cuts, which is the potential's less what the bare slabs gain in DFT. Band edges are those of the unstrained bulk crystals in HSE06, plus any spin–orbit shift from r²SCAN in VASP, lined up by the atoms' potentials in each slab's middle, and followed to the interface along any field there.", "check_against_measurements": {"summary": "The valence offsets were compared with published measurements on 103 pairs, whatever face was measured, and the conduction offsets on 40, many of them derived from measured gaps. They were 0.91 and 0.93 eV off (root mean square). Half of the valence offsets were within 0.38 eV, but 19 missed by over 1 eV, and the worst by 3.9 eV. Sorted afterwards, those with a face that is said to be made neutral by a partly filled plane, or with a warning of a field, did no better than predicting no change, and those with a gap of over 6 eV were about 1.2 eV off. The work and the dipole are unchecked. About a fifth of the library was added after this comparison: most of its magnets, ordered alloys and semimetals, every crystal of over 24 atoms, and those with Pr, Nd or a noble gas.", "properties": {"valence offset": {"bar": "missed, with a mean error in a change of 0.92 eV, against a bar of 0.35 and 1.76 for predicting no change", "least_change_taken_as_resolved": "0.95 eV"}, "conduction offset": {"bar": "missed, with a mean error in a change of 0.70 eV, against a bar of 0.35 and 1.42 for predicting no change", "least_change_taken_as_resolved": "0.95 eV"}}}, "warnings": ["Nothing tests how far the two crystals would react in time, or whether this interface could be grown. Other faces, endings or oxygen contents can give very different values."], "caution": "Some of these results are doubtful; see the notes after them.", "substrate": {"formula": "LaAlO3", "space_group": "R-3c", "lattice_lengths_A": [5.35, 5.35, 13.066], "face": "(10-11)", "cells_in_the_ending": 2, "outer_planes_before_relaxing": "LaO₃, Al₂ at 1.1 Å, La₂O₆ at 2.2 Å", "on_the_relaxed_bare_face": "each element's outermost atom lies at a depth of 0.0 Å for O, 0.2 Å for La and 1.5 Å for Al", "hse06_gap_eV": 5.24, "r2scan_rvv10_gap_without_spin_orbit_coupling_eV": 4.34, "spin_orbit_coupling_included": true, "bare_ionisation_energy_eV": 6.92, "bare_electron_affinity_eV": 1.68}, "film": {"formula": "CaAl4O7", "space_group": "C2/c", "lattice_lengths_A": [12.825, 8.862, 5.441], "face": "(100)", "cells_in_the_ending": 1, "outer_planes_before_relaxing": "CaO, Al₂O₄ at 1.4 Å, Al₂ at 2.0 Å, O₂ at 2.4 Å (the cut goes through a plane of Ca₂O₂, and leaves it partly filled, with CaO)", "on_the_relaxed_bare_face": "each element's outermost atom lies at a depth of 0.0 Å for O, 0.4 Å for Ca and 1.0 Å for Al", "note": "The lattice lengths are the unstrained crystal's, and the bare levels the strained film's.", "hse06_gap_eV": 5.88, "r2scan_rvv10_gap_without_spin_orbit_coupling_eV": 4.73, "spin_orbit_coupling_included": false, "bare_ionisation_energy_eV": 7.19, "bare_electron_affinity_eV": 1.31}, "fit": "1 cell of CaAl₄O₇(100) on 2 of LaAlO₃(10-11), with [001] along [1-210], in 49.4 Å² and 162 atoms; the film is strained by +4.3% and −1.7% in the plane and −1.0% along its normal", "values": {"valence_offset_eV": 0.29, "conduction_offset_eV": 0.92, "work_of_separation_J_per_m2": 1.99, "shortest_distance_across_A": 1.86, "interface_dipole_eV": 0.55, "alignment": "staggered (type II), with the lower conduction edge in LaAlO₃ and the higher valence edge in CaAl₄O₇"}, "standard_errors": {}, "definitions": {"valence_offset_eV": "The film's valence edge less the substrate's.", "conduction_offset_eV": "The film's conduction edge less the substrate's.", "work_of_separation_J_per_m2": "The energy to part the interface into two relaxed slabs, with the film still strained.", "shortest_distance_across_A": "The shortest distance between an atom of the substrate and one of the film.", "interface_dipole_eV": "How far joining raises the film's levels against the substrate's, from where a common vacuum level puts them."}, "search": ["the learned potential PET-MAD, with D3's dispersion, relaxed 64 placings of 2 pairs of endings, and has a work of separation of 2.08 J/m² for this one", "LaAlO₃(10-11) is made neutral by a partly filled outer plane, and ends, before relaxing and in 2 cells of its face, in LaO₃, Al₂ at 1.1 Å, La₂O₆ at 2.2 Å", "CaAl₄O₇ ends, before relaxing and in one cell of its face, in CaO, Al₂O₄ at 1.4 Å, Al₂ at 2.0 Å, O₂ at 2.4 Å (the cut goes through a plane of Ca₂O₂, and leaves it partly filled, with CaO)"], "other_endings": ["in the same DFT with LaAlO₃ ending in LaO₃, Al₂ at 1.2 Å, La₂O₆ at 2.3 Å, which ranks 0.13 J/m² behind: valence offset +0.63 eV, conduction offset +1.27 eV, dipole +0.74 eV and work of separation 1.90 J/m², with a bare ionisation energy of 7.07 eV for LaAlO₃ and Al–O nearest across (its joined cell's furthest atom, of O, moved 0.83 Å; less sure, for a rearranged bare slab)"], "bonding": "shortest distance across 1.86 Å (Al–O, the film's atom first); contacts within 1.17 times their covalent radii and 0.7 Å of both atoms' shortest: Al–O 4.0 per nm² at 1.86–2.13 Å, O–Al 2.0 per nm² at 1.92 Å, O–La 8.1 per nm² at 2.32–2.86 Å, Ca–O 6.1 per nm² at 2.36–2.68 Å", "structure": {"cell_A": [[-2.68, 4.63, 0.0], [-7.999, -4.63, 0.0], [0.0, 0.0, 51.2]], "symbols": "La O O O Al Al O O La O La O O O Al Al O O La O La O O O Al Al O O La O La O O O Al Al O O La O La O O O Al Al O O La O La O O O Al Al O O La O La O O O Al Al O O La O La O O O Al Al O O La O La O O O Al Al O O O La Ca O O O O O Al Al Al Al O O O O Al Al Al Al O O O O Ca Ca O O O O O O Al Al Al Al O O O O Al Al Al Al O O O O Ca Ca O O O O O O Al Al Al Al O O O O Al Al Al Al O O O O Ca O", "substrate_atoms": 90, "positions_from_the_learned_potential_A": [[-2.86, -1.48, 6.97], [-4.02, 0.65, 7.17], [-3.16, 3.27, 7.3], [-4.75, -2.67, 6.7], [-7.98, 1.53, 8.25], [-2.89, 1.68, 8.17], [-2.52, -0.12, 9.04], [-7.95, -0.04, 9.01], [-2.74, 4.59, 9.13], [-6.63, 2.3, 9.17], [-5.34, 0.01, 9.2], [-1.38, 2.18, 9.11], [-4.04, 2.1, 9.49], [-6.64, -2.39, 9.16], [-2.68, -1.54, 10.3], [-8.04, -1.56, 10.11], [-4.09, -0.66, 11.21], [-9.41, -0.73, 11.2], [-8.07, 1.51, 11.39], [-1.42, -0.69, 11.39], [-2.64, 1.53, 11.37], [-6.75, -0.71, 11.31], [-5.5, 1.63, 11.51], [-8.03, -3.03, 11.42], [-2.7, 4.61, 12.42], [-5.37, -0.0, 12.43], [-5.35, -1.64, 13.4], [-2.7, 2.99, 13.4], [-2.68, -1.55, 13.52], [-9.29, 0.63, 13.52], [-8.02, -1.55, 13.52], [-3.95, 0.63, 13.52], [-6.62, 0.72, 13.64], [-1.28, 0.72, 13.64], [-5.35, -3.1, 14.61], [-2.69, 1.53, 14.61], [-6.76, -2.28, 15.58], [-4.1, 2.35, 15.58], [-0.02, -0.01, 15.7], [-4.09, -2.19, 15.7], [-5.35, -0.01, 15.7], [-1.43, 2.44, 15.7], [-8.02, 0.08, 15.83], [-2.68, 0.08, 15.83], [-2.68, -1.55, 16.8], [-8.02, -1.55, 16.8], [-8.01, -3.18, 17.76], [-5.35, 1.45, 17.76], [-5.34, -3.09, 17.89], [-3.95, 3.72, 17.89], [-2.68, 1.54, 17.89], [-6.61, -0.91, 17.89], [-9.28, -0.82, 18.01], [-3.94, -0.82, 18.01], [-0.01, -0.01, 18.98], [-5.35, -0.01, 18.98], [-1.42, 0.81, 19.95], [-6.76, 0.81, 19.95], [-2.67, -1.55, 20.07], [-6.75, -3.73, 20.07], [-8.01, -1.55, 20.07], [-4.09, 0.9, 20.07], [-2.68, 3.17, 20.19], [-5.34, -1.46, 20.19], [-8.02, 1.53, 21.18], [-2.69, 1.54, 21.15], [-2.75, -0.08, 22.16], [-7.96, -0.14, 22.04], [-0.02, 0.0, 22.18], [-6.63, 2.19, 22.33], [-5.35, 0.01, 22.24], [-1.26, 2.14, 22.23], [-3.96, 2.33, 22.34], [-6.61, -2.41, 22.43], [-2.68, -1.53, 23.43], [-8.01, -1.54, 23.33], [-4.1, -0.75, 24.51], [-9.44, -0.68, 24.07], [-5.37, -3.03, 24.55], [-1.44, -0.54, 24.47], [-2.66, 1.54, 24.32], [-6.8, -0.57, 24.36], [-5.19, 1.62, 24.59], [-8.05, -2.98, 24.73], [-10.52, -0.14, 25.37], [-5.53, 0.04, 25.42], [-5.61, -1.33, 26.69], [-2.67, 2.86, 26.16], [-9.09, 0.49, 26.44], [-8.16, -1.78, 26.95], [-4.03, 0.14, 44.07], [-2.6, 1.95, 44.5], [-4.69, -1.89, 43.54], [-6.38, 0.03, 43.75], [-4.7, 1.93, 42.87], [-7.51, -2.75, 43.59], [-3.4, 2.99, 43.25], [-1.17, 1.65, 43.45], [-6.39, 1.5, 42.87], [-6.37, -1.58, 43.1], [-1.54, -0.06, 42.79], [-1.86, 2.91, 42.37], [-6.94, 1.41, 41.19], [-6.32, -1.32, 41.26], [-1.91, -0.28, 40.91], [-1.82, 2.86, 40.64], [-4.85, -1.76, 40.33], [-7.15, -0.07, 40.27], [-3.58, -0.53, 40.44], [-8.79, -0.55, 40.0], [-3.5, 3.16, 40.23], [-1.39, 1.23, 40.2], [-7.5, -3.85, 38.83], [-3.94, 1.3, 38.83], [-5.29, -2.59, 38.82], [-6.14, 0.01, 38.83], [-2.64, 3.57, 37.44], [-2.11, 0.79, 37.45], [-7.89, -2.07, 37.37], [-5.3, 2.52, 37.37], [-6.64, -0.85, 37.37], [-6.98, 2.05, 37.37], [-1.55, 2.35, 36.85], [-1.6, -0.78, 36.86], [-7.35, 0.54, 36.48], [-5.14, -1.26, 36.48], [-1.87, 2.29, 35.09], [-1.4, -0.54, 35.09], [-7.67, 0.48, 34.72], [-4.94, -1.03, 34.71], [-2.59, 3.68, 34.19], [-2.25, 0.78, 34.2], [-9.33, 0.26, 34.19], [-3.92, 0.3, 34.2], [-6.58, -0.75, 34.13], [-7.11, 2.04, 34.13], [-5.28, 1.53, 32.74], [-7.04, -2.58, 32.74], [-3.07, 2.79, 32.74], [-1.24, 0.76, 32.75], [-5.71, -0.34, 31.25], [-7.83, 1.5, 31.32], [-2.98, -1.32, 31.35], [-8.41, -1.33, 31.31], [-1.79, -0.07, 31.33], [-2.1, 2.85, 31.26], [-4.59, -1.58, 30.72], [-7.36, -0.07, 30.7], [-2.48, 1.3, 30.39], [-2.99, 4.21, 30.45], [-4.62, -1.61, 28.92], [-7.12, 0.07, 28.89], [-2.56, 1.44, 28.62], [-10.53, 0.04, 28.8], [-5.46, -0.16, 28.14], [-7.92, 1.52, 27.91], [-4.16, 1.05, 28.0], [-6.9, -3.12, 28.67], [-1.33, 0.4, 27.83], [-1.83, 3.06, 28.54], [-4.96, 2.93, 26.72], [-6.47, 1.09, 26.72]], "relaxed_positions_A": [[-2.86, -1.48, 6.97], [-4.02, 0.65, 7.17], [-3.16, 3.27, 7.3], [-4.75, -2.67, 6.7], [-7.98, 1.53, 8.25], [-2.89, 1.68, 8.17], [-2.52, -0.12, 9.04], [-7.95, -0.04, 9.01], [-2.74, 4.59, 9.13], [-6.63, 2.3, 9.17], [-5.34, 0.01, 9.2], [-1.38, 2.18, 9.11], [-4.04, 2.1, 9.49], [-6.64, -2.39, 9.16], [-2.68, -1.54, 10.3], [-8.04, -1.56, 10.11], [-4.09, -0.66, 11.21], [-9.41, -0.73, 11.2], [-8.07, 1.51, 11.39], [-1.42, -0.69, 11.39], [-2.64, 1.53, 11.37], [-6.75, -0.71, 11.31], [-5.5, 1.63, 11.51], [-8.03, -3.03, 11.42], [-2.7, 4.61, 12.42], [-5.37, -0.0, 12.43], [-5.35, -1.64, 13.4], [-2.7, 2.99, 13.4], [-2.68, -1.55, 13.52], [-9.29, 0.63, 13.52], [-8.02, -1.55, 13.52], [-3.95, 0.63, 13.52], [-6.62, 0.72, 13.64], [-1.28, 0.72, 13.64], [-5.35, -3.1, 14.61], [-2.69, 1.53, 14.61], [-6.76, -2.28, 15.58], [-4.1, 2.35, 15.58], [-0.02, -0.01, 15.7], [-4.09, -2.19, 15.7], [-5.35, -0.01, 15.7], [-1.43, 2.44, 15.7], [-8.02, 0.08, 15.83], [-2.68, 0.08, 15.83], [-2.68, -1.55, 16.8], [-8.02, -1.55, 16.8], [-8.01, -3.18, 17.76], [-5.35, 1.45, 17.76], [-5.34, -3.09, 17.89], [-3.95, 3.72, 17.89], [-2.68, 1.54, 17.89], [-6.61, -0.91, 17.89], [-9.28, -0.82, 18.01], [-3.94, -0.82, 18.01], [-0.01, -0.01, 18.98], [-5.35, -0.01, 18.98], [-1.42, 0.81, 19.95], [-6.76, 0.81, 19.95], [-2.67, -1.55, 20.07], [-6.75, -3.73, 20.07], [-8.01, -1.55, 20.07], [-4.09, 0.9, 20.07], [-2.68, 3.17, 20.19], [-5.34, -1.46, 20.19], [-8.02, 1.53, 21.19], [-2.69, 1.54, 21.16], [-2.76, -0.09, 22.16], [-7.97, -0.14, 22.04], [-0.01, 0.0, 22.19], [-6.63, 2.18, 22.34], [-5.36, 0.01, 22.25], [-1.25, 2.13, 22.24], [-3.96, 2.33, 22.34], [-6.6, -2.42, 22.44], [-2.67, -1.53, 23.44], [-8.01, -1.54, 23.34], [-4.09, -0.75, 24.53], [-9.44, -0.68, 24.08], [-5.36, -3.03, 24.57], [-1.43, -0.54, 24.47], [-2.66, 1.54, 24.34], [-6.8, -0.57, 24.36], [-5.19, 1.62, 24.59], [-8.05, -2.98, 24.75], [-10.51, -0.14, 25.39], [-5.53, 0.04, 25.44], [-5.62, -1.32, 26.7], [-2.67, 2.86, 26.18], [-9.09, 0.49, 26.46], [-8.16, -1.78, 26.97], [-4.03, 0.14, 44.09], [-2.6, 1.94, 44.51], [-4.68, -1.9, 43.55], [-6.38, 0.03, 43.76], [-4.7, 1.93, 42.88], [-7.51, -2.76, 43.6], [-3.4, 2.98, 43.26], [-1.17, 1.64, 43.46], [-6.39, 1.5, 42.88], [-6.36, -1.59, 43.11], [-1.54, -0.06, 42.8], [-1.86, 2.9, 42.38], [-6.94, 1.4, 41.2], [-6.32, -1.33, 41.27], [-1.91, -0.29, 40.92], [-1.82, 2.85, 40.65], [-4.84, -1.77, 40.34], [-7.15, -0.07, 40.28], [-3.58, -0.54, 40.45], [-8.78, -0.55, 40.01], [-3.5, 3.15, 40.24], [-1.39, 1.23, 40.21], [-7.5, -3.86, 38.84], [-3.94, 1.29, 38.84], [-5.29, -2.59, 38.84], [-6.14, 0.0, 38.84], [-2.64, 3.57, 37.45], [-2.11, 0.78, 37.46], [-7.89, -2.07, 37.38], [-5.3, 2.52, 37.39], [-6.63, -0.86, 37.38], [-6.97, 2.04, 37.38], [-1.55, 2.34, 36.86], [-1.6, -0.78, 36.87], [-7.35, 0.54, 36.49], [-5.14, -1.27, 36.49], [-1.87, 2.28, 35.1], [-1.4, -0.54, 35.11], [-7.67, 0.47, 34.73], [-4.94, -1.03, 34.72], [-2.59, 3.68, 34.21], [-2.24, 0.78, 34.21], [-9.33, 0.26, 34.21], [-3.92, 0.3, 34.21], [-6.58, -0.76, 34.14], [-7.11, 2.03, 34.14], [-5.27, 1.52, 32.75], [-7.04, -2.58, 32.76], [-3.06, 2.79, 32.75], [-1.24, 0.75, 32.76], [-5.7, -0.35, 31.24], [-7.83, 1.49, 31.32], [-2.98, -1.33, 31.35], [-8.41, -1.34, 31.31], [-1.8, -0.07, 31.34], [-2.1, 2.85, 31.27], [-4.59, -1.59, 30.72], [-7.36, -0.07, 30.7], [-2.49, 1.3, 30.4], [-3.0, 4.2, 30.47], [-4.61, -1.61, 28.92], [-7.12, 0.07, 28.89], [-2.57, 1.45, 28.63], [-10.53, 0.04, 28.82], [-5.46, -0.17, 28.15], [-7.92, 1.52, 27.92], [-4.16, 1.05, 28.01], [-6.89, -3.12, 28.69], [-1.33, 0.4, 27.84], [-1.84, 3.07, 28.56], [-4.96, 2.94, 26.74], [-6.48, 1.09, 26.72]], "largest_force_eV_per_A": 0.05}, "notes_on_the_results": {"warnings": ["LaAlO₃'s bare levels, and so the dipole, are those of its partly filled plane, and may be far from a real surface's. So may the line-up, where the crystals hardly bond.", "In the slab of CaAl₄O₇, the elements' potentials have shifted from the bulk's by amounts that differ by 0.27 eV, and their mean places its edges.", "CaAl₄O₇'s bare levels, and so the dipole, are those of its partly filled plane, and may be far from a real surface's. So may the line-up, where the crystals hardly bond.", "Alone, the slab of LaAlO₃ has rearranged, moving an atom of O by 1.4 Å. Its bare levels are that slab's, and the work is measured against it."]}, "run_times": ["structure search with the learned potential PET-MAD and D3 (162 atoms): 911 s on 16 vCPUs (AMD EPYC).", "r²SCAN+rVV10 potentials and edges of a bulk crystal in our DFT code, 2 runs (10 to 24 atoms): 5 to 9 s each on 16 vCPUs (AMD EPYC, Intel Xeon).", "HSE06 band edges of a bulk crystal in our DFT code, 2 runs (10 to 24 atoms): 6 to 12 s each on 16 vCPUs (AMD EPYC).", "r²SCAN+rVV10 relaxation of a slab in our DFT code, 5 runs (72 to 162 atoms): 77 to 488 s each on 16 vCPUs (Intel Xeon).", "r²SCAN+rVV10 single point of a slab in our DFT code, 5 runs (72 to 162 atoms): 26 to 99 s each on 16 vCPUs (Intel Xeon)."]}